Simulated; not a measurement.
{"material": "F-43m YPtSb(100) on Fm-3m PbS(100)", "family": "junctions of semiconductors and insulators", "design": {"substrate": "PbS", "film": "YPtSb", "fit": 1}, "method": "One abrupt interface between two stoichiometric slabs in vacuum, at 0 K, with the film strained to the substrate. Indices are on the axes of each space group's standard setting. Each crystal was relaxed beforehand in r²SCAN+rVV10 in VASP. The learned potential PET-MAD ranked its faces and endings, and with D3 chose the arrangement, and but for magnetic metals and some other magnets set the film's thinning and inner displacements and each slab's far face, which DFT holds as they are. r²SCAN+rVV10 in our DFT code (PAW, 480 eV, dipole correction) relaxed up to 6 Å on each side of the interface, and the same atoms of each slab alone, for up to three pairs of endings. The values are those of the pair with the highest work of separation less the cost of its two cuts, which is the potential's less what the bare slabs gain in DFT. Band edges are those of the unstrained bulk crystals in HSE06, plus any spin–orbit shift, lined up by the atoms' potentials in each slab's middle, and followed to the interface along any field there. The spin–orbit shifts of PbS are HSE06's own, on that build. They're how far the whole zone's edges move, against the mean potential, when the coupling is turned on. The spin–orbit shifts of YPtSb are from r²SCAN in VASP.", "check_against_measurements": {"summary": "The valence offsets were compared with published measurements on 103 pairs, whatever face was measured, and the conduction offsets on 40, many of them derived from measured gaps. They were 0.91 and 0.93 eV off (root mean square). Half of the valence offsets were within 0.38 eV, but 19 missed by over 1 eV, and the worst by 3.9 eV. Sorted afterwards, those with a face that is said to be made neutral by a partly filled plane, or with a warning of a field, did no better than predicting no change, and those with a gap of over 6 eV were about 1.2 eV off. The work and the dipole are unchecked. About a fifth of the library was added after this comparison: most of its magnets, ordered alloys and semimetals, every crystal of over 24 atoms, and those with Pr, Nd or a noble gas.", "properties": {"valence offset": {"bar": "missed, with a mean error in a change of 0.92 eV, against a bar of 0.35 and 1.76 for predicting no change", "least_change_taken_as_resolved": "0.95 eV"}, "conduction offset": {"bar": "missed, with a mean error in a change of 0.70 eV, against a bar of 0.35 and 1.42 for predicting no change", "least_change_taken_as_resolved": "0.95 eV"}}}, "known_limit": "Our DFT code often warns that a k-mesh, which is shifted off Γ, lacks the crystal's symmetry. For 107 bulk crystals with that warning, the HSE06 gaps were within 0.1 eV of VASP's. Its effect on the slabs is untested.", "warnings": ["Nothing tests how far the two crystals would react in time, or whether this interface could be grown. Other faces, endings or oxygen contents can give very different values."], "caution": "Some of these results are doubtful; see the notes after them.", "substrate": {"formula": "PbS", "space_group": "Fm-3m", "lattice_lengths_A": [5.944, 5.944, 5.944], "face": "(100)", "cells_in_the_ending": 1, "outer_planes_before_relaxing": "PbS, PbS at 3.0 Å", "on_the_relaxed_bare_face": "each element's outermost atom lies at a depth of 0.0 Å for Pb and 0.0 Å for S", "hse06_gap_eV": 0.3, "r2scan_rvv10_gap_without_spin_orbit_coupling_eV": 0.59, "spin_orbit_coupling_included": true, "bare_ionisation_energy_eV": 4.41, "bare_electron_affinity_eV": 4.1}, "film": {"formula": "YPtSb", "space_group": "F-43m", "lattice_lengths_A": [6.566, 6.566, 6.566], "face": "(100)", "cells_in_the_ending": 2, "outer_planes_before_relaxing": "Pt, Y₂Sb₂ at 1.6 Å", "on_the_relaxed_bare_face": "each element's outermost atom lies at a depth of 0.0 Å for Pt, 1.0 Å for Sb and 1.0 Å for Y", "note": "The lattice lengths are the unstrained crystal's, and the bare levels the strained film's.", "hse06_gap_eV": 0.64, "r2scan_rvv10_gap_without_spin_orbit_coupling_eV": 0.53, "spin_orbit_coupling_included": true, "bare_ionisation_energy_eV": 3.85, "bare_electron_affinity_eV": 3.21}, "fit": "4 cells of YPtSb(100) on 5 of PbS(100), with [01-1] along [01-3], in 88.3 Å² and 164 atoms; the film is strained by +1.2% and +1.2% in the plane and −0.9% along its normal", "values": {"valence_offset_eV": null, "conduction_offset_eV": null, "work_of_separation_J_per_m2": 0.87, "shortest_distance_across_A": 2.47, "interface_dipole_eV": null, "alignment": null}, "standard_errors": {"valence_offset_eV": null, "conduction_offset_eV": null, "interface_dipole_eV": null}, "definitions": {"valence_offset_eV": "The film's valence edge less the substrate's.", "conduction_offset_eV": "The film's conduction edge less the substrate's.", "work_of_separation_J_per_m2": "The energy to part the interface into two relaxed slabs, with the film still strained.", "shortest_distance_across_A": "The shortest distance between an atom of the substrate and one of the film.", "interface_dipole_eV": "How far joining raises the film's levels against the substrate's, from where a common vacuum level puts them.", "standard_errors": "Rough allowances for tied endings, a field in a slab, charge in r²SCAN's bands or a semimetal's gap on the k-mesh. They aren't statistical, and leave out the method's own error."}, "search": ["the learned potential PET-MAD, with D3's dispersion, relaxed 32 placings, and has a work of separation of 0.92 J/m² for this one", "PbS ends, before relaxing and in one cell of its face, in PbS, PbS at 3.0 Å", "YPtSb(100) is made neutral by a partly filled outer plane, and ends, before relaxing and in 2 cells of its face, in Pt, Y₂Sb₂ at 1.6 Å"], "other_endings": [], "bonding": "shortest distance across 2.47 Å (Pt–S, the film's atom first); contacts within 1.17 times their covalent radii and 0.7 Å of both atoms' shortest: Pt–S 2.3 per nm² at 2.47–2.48 Å, Pt–Pb 2.3 per nm² at 2.77 Å, Y–S 2.3 per nm² at 2.87–2.89 Å, Y–Pb 2.3 per nm² at 3.51–3.52 Å", "structure": {"cell_A": [[4.203, 8.407, 0.0], [-8.407, 4.203, 0.0], [0.0, 0.0, 60.48]], "symbols": "Pb S Pb S Pb S Pb S Pb S Pb S Pb S Pb S Pb S Pb S Pb S Pb S Pb S Pb S Pb S Pb S Pb S Pb S Pb S Pb S Pb S Pb S Pb S Pb S Pb S Pb S Pb S Pb S Pb S Pb S Pb S Pb S Pb S Pb S Pb S Pb S Pb S Pb S Pb S Pb S Pt Y Sb Y Sb Pt Pt Y Sb Y Sb Pt Pt Y Sb Y Sb Pt Pt Y Sb Y Sb Pt Pt Y Sb Y Sb Pt Pt Y Sb Y Sb Pt Pt Y Sb Y Sb Pt Pt Y Sb Y Sb Pt Pt Y Sb Y Sb Pt Pt Y Sb Y Sb Pt Pt Y Sb Y Sb Pt Pt Y Sb Y Sb Pt Pt Y Sb Y Sb Pt Pt Y Sb Y Sb Pt", "substrate_atoms": 80, "positions_from_the_learned_potential_A": [[-2.1, 6.31, 7.92], [-4.2, 4.21, 7.97], [-4.2, 4.2, 10.74], [-2.1, 6.3, 10.7], [-2.1, 6.3, 13.85], [-4.2, 4.2, 13.85], [-4.2, 4.2, 16.82], [-2.1, 6.3, 16.82], [-2.1, 6.3, 19.79], [-4.2, 4.2, 19.79], [-4.2, 4.2, 22.77], [-2.1, 6.3, 22.77], [-2.09, 6.33, 25.7], [-4.21, 4.25, 25.98], [-4.24, 4.38, 28.79], [-2.21, 6.43, 29.03], [-2.1, 10.51, 7.92], [-4.2, 8.41, 7.97], [-4.2, 8.4, 10.74], [-2.1, 10.51, 10.7], [-2.1, 10.51, 13.85], [-4.2, 8.41, 13.85], [-4.2, 8.41, 16.82], [-2.1, 10.51, 16.82], [-2.1, 10.51, 19.79], [-4.2, 8.41, 19.79], [-4.2, 8.41, 22.77], [-2.1, 10.51, 22.77], [-2.04, 10.5, 25.76], [-4.21, 8.41, 25.84], [-4.2, 8.44, 28.66], [-2.07, 10.48, 28.64], [-6.3, 6.31, 7.92], [-8.4, 4.21, 7.97], [-4.2, 12.61, 10.74], [-6.3, 6.3, 10.7], [-6.3, 6.3, 13.85], [0.0, 0.0, 13.85], [0.0, 0.0, 16.82], [-6.3, 6.3, 16.82], [-6.3, 6.3, 19.79], [0.0, 0.0, 19.79], [0.0, 0.0, 22.77], [-6.3, 6.3, 22.77], [-6.38, 6.32, 25.75], [-4.22, 12.57, 25.96], [-4.22, 12.51, 28.74], [-6.39, 6.31, 28.63], [2.11, 6.31, 7.92], [0.01, 4.21, 7.97], [0.0, 4.2, 10.74], [2.11, 6.3, 10.7], [2.1, 6.3, 13.85], [0.0, 4.2, 13.85], [0.0, 4.2, 16.82], [2.1, 6.3, 16.82], [2.1, 6.3, 19.79], [0.0, 4.2, 19.79], [0.0, 4.2, 22.77], [2.1, 6.3, 22.77], [2.07, 6.27, 25.7], [-0.0, 4.22, 25.63], [-0.33, 4.29, 28.65], [2.14, 6.17, 29.03], [-2.1, 2.1, 7.92], [0.01, 8.41, 7.97], [0.0, 8.4, 10.74], [-2.1, 2.1, 10.7], [-2.1, 2.1, 13.85], [0.0, 8.41, 13.85], [0.0, 8.41, 16.82], [-2.1, 2.1, 16.82], [-2.1, 2.1, 19.79], [0.0, 8.41, 19.79], [0.0, 8.41, 22.77], [-2.1, 2.1, 22.77], [-2.12, 2.11, 25.8], [-0.01, 8.39, 25.63], [0.3, 8.34, 28.65], [-2.11, 2.09, 28.58], [-4.27, 8.36, 52.56], [1.93, 5.27, 51.47], [-3.18, 10.52, 51.54], [-2.05, 7.26, 51.47], [-5.34, 6.2, 51.54], [-3.21, 5.21, 49.87], [-1.11, 9.41, 49.88], [0.99, 8.36, 48.25], [-2.16, 7.31, 48.25], [-3.21, 10.47, 48.25], [2.04, 5.21, 48.25], [-4.26, 8.36, 46.64], [-0.05, 6.26, 46.64], [2.04, 5.21, 45.01], [-3.21, 10.47, 45.01], [-2.16, 7.31, 45.01], [-5.31, 6.26, 45.01], [-3.21, 5.21, 43.39], [-1.11, 9.41, 43.39], [-5.31, 6.26, 41.76], [-2.16, 7.31, 41.76], [-3.21, 10.47, 41.76], [2.04, 5.21, 41.76], [-4.26, 8.36, 40.13], [-0.05, 6.26, 40.13], [2.04, 5.21, 38.51], [-3.21, 10.47, 38.51], [-2.16, 7.31, 38.51], [0.99, 8.36, 38.51], [-3.21, 5.21, 36.88], [-1.11, 9.41, 36.88], [-5.29, 6.3, 35.29], [-2.16, 7.3, 35.2], [-1.08, 4.19, 35.28], [2.05, 5.22, 35.2], [-4.26, 8.37, 33.53], [-0.05, 6.27, 33.52], [2.11, 5.42, 31.78], [-3.25, 10.53, 32.11], [-2.2, 7.12, 31.78], [-5.25, 6.2, 32.11], [-1.15, 9.56, 30.68], [-2.16, 2.06, 52.56], [-4.38, 3.17, 51.47], [-1.08, 4.22, 51.54], [0.05, 0.95, 51.47], [0.96, 8.3, 51.54], [3.1, 7.31, 49.87], [0.99, 3.11, 49.88], [-5.31, 6.26, 48.25], [-0.06, 1.01, 48.25], [-1.11, 4.16, 48.25], [-4.26, 3.11, 48.25], [-2.16, 2.06, 46.64], [-6.36, 4.16, 46.64], [-4.26, 3.11, 45.01], [-1.11, 4.16, 45.01], [-0.06, 1.01, 45.01], [0.99, 8.36, 45.01], [3.1, 7.31, 43.39], [1.0, 3.11, 43.39], [0.99, 8.36, 41.76], [-0.06, 1.01, 41.76], [-1.11, 4.16, 41.76], [-4.26, 3.11, 41.76], [-2.16, 2.06, 40.13], [-6.36, 4.16, 40.13], [-4.26, 3.11, 38.51], [-1.11, 4.16, 38.51], [-0.06, 1.01, 38.51], [-5.31, 6.26, 38.51], [3.1, 7.31, 36.88], [1.0, 3.11, 36.88], [0.98, 8.34, 35.28], [-0.05, 1.0, 35.31], [-3.22, 10.43, 35.29], [-4.25, 3.12, 35.3], [-2.15, 2.06, 33.71], [-6.35, 4.16, 33.73], [-4.18, 3.21, 32.12], [-0.99, 4.08, 32.06], [-0.11, 0.91, 32.12], [0.9, 8.45, 32.06], [1.07, 2.98, 30.68]], "relaxed_positions_A": [[-2.1, 6.31, 7.92], [-4.2, 4.21, 7.97], [-4.2, 4.2, 10.74], [-2.1, 6.3, 10.7], [-2.1, 6.3, 13.85], [-4.2, 4.2, 13.85], [-4.2, 4.2, 16.82], [-2.1, 6.3, 16.82], [-2.1, 6.3, 19.79], [-4.2, 4.2, 19.79], [-4.2, 4.2, 22.77], [-2.1, 6.3, 22.77], [-2.07, 6.34, 25.71], [-4.19, 4.28, 25.97], [-4.22, 4.4, 28.82], [-2.18, 6.46, 29.04], [-2.1, 10.51, 7.92], [-4.2, 8.41, 7.97], [-4.2, 8.4, 10.74], [-2.1, 10.51, 10.7], [-2.1, 10.51, 13.85], [-4.2, 8.41, 13.85], [-4.2, 8.41, 16.82], [-2.1, 10.51, 16.82], [-2.1, 10.51, 19.79], [-4.2, 8.41, 19.79], [-4.2, 8.41, 22.77], [-2.1, 10.51, 22.77], [-2.05, 10.52, 25.78], [-4.2, 8.41, 25.83], [-4.19, 8.46, 28.67], [-2.06, 10.5, 28.61], [-6.3, 6.31, 7.92], [-8.4, 4.21, 7.97], [-4.2, 12.61, 10.74], [-6.3, 6.3, 10.7], [-6.3, 6.3, 13.85], [0.0, 0.0, 13.85], [0.0, 0.0, 16.82], [-6.3, 6.3, 16.82], [-6.3, 6.3, 19.79], [0.0, 0.0, 19.79], [0.0, 0.0, 22.77], [-6.3, 6.3, 22.77], [-6.35, 6.31, 25.77], [-4.23, 12.55, 25.95], [-4.22, 12.5, 28.75], [-6.38, 6.31, 28.61], [2.11, 6.31, 7.92], [0.01, 4.21, 7.97], [0.0, 4.2, 10.74], [2.11, 6.3, 10.7], [2.1, 6.3, 13.85], [0.0, 4.2, 13.85], [0.0, 4.2, 16.82], [2.1, 6.3, 16.82], [2.1, 6.3, 19.79], [0.0, 4.2, 19.79], [0.0, 4.2, 22.77], [2.1, 6.3, 22.77], [2.06, 6.27, 25.72], [-0.02, 4.21, 25.6], [-0.3, 4.27, 28.65], [2.1, 6.14, 29.02], [-2.1, 2.1, 7.92], [0.01, 8.41, 7.97], [0.0, 8.4, 10.74], [-2.1, 2.1, 10.7], [-2.1, 2.1, 13.85], [0.0, 8.41, 13.85], [0.0, 8.41, 16.82], [-2.1, 2.1, 16.82], [-2.1, 2.1, 19.79], [0.0, 8.41, 19.79], [0.0, 8.41, 22.77], [-2.1, 2.1, 22.77], [-2.11, 2.11, 25.82], [0.01, 8.39, 25.59], [0.26, 8.36, 28.65], [-2.1, 2.07, 28.6], [-4.26, 8.36, 52.59], [1.93, 5.27, 51.5], [-3.18, 10.52, 51.57], [-2.04, 7.25, 51.5], [-5.34, 6.2, 51.56], [-3.2, 5.21, 49.9], [-1.1, 9.41, 49.9], [1.0, 8.36, 48.28], [-2.15, 7.31, 48.28], [-3.2, 10.46, 48.27], [2.05, 5.21, 48.28], [-4.25, 8.36, 46.67], [-0.05, 6.26, 46.67], [2.05, 5.21, 45.04], [-3.2, 10.46, 45.04], [-2.15, 7.31, 45.04], [-5.31, 6.26, 45.04], [-3.2, 5.21, 43.42], [-1.1, 9.41, 43.42], [-5.3, 6.26, 41.79], [-2.15, 7.31, 41.79], [-3.2, 10.46, 41.79], [2.05, 5.21, 41.79], [-4.25, 8.36, 40.16], [-0.05, 6.26, 40.16], [2.05, 5.21, 38.54], [-3.2, 10.46, 38.54], [-2.15, 7.31, 38.54], [1.0, 8.36, 38.54], [-3.2, 5.21, 36.91], [-1.1, 9.41, 36.91], [-5.29, 6.29, 35.31], [-2.15, 7.31, 35.22], [-1.08, 4.18, 35.3], [2.05, 5.21, 35.22], [-4.25, 8.36, 33.62], [-0.05, 6.26, 33.58], [2.11, 5.41, 31.81], [-3.26, 10.52, 32.11], [-2.2, 7.13, 31.83], [-5.25, 6.2, 32.11], [-1.15, 9.54, 30.71], [-2.16, 2.05, 52.59], [-4.37, 3.16, 51.5], [-1.07, 4.22, 51.57], [0.06, 0.95, 51.5], [0.97, 8.3, 51.56], [3.1, 7.31, 49.9], [1.0, 3.11, 49.9], [-5.31, 6.26, 48.28], [-0.05, 1.0, 48.28], [-1.1, 4.16, 48.27], [-4.25, 3.11, 48.28], [-2.15, 2.06, 46.67], [-6.35, 4.16, 46.67], [-4.25, 3.11, 45.04], [-1.1, 4.16, 45.04], [-0.05, 1.0, 45.04], [1.0, 8.36, 45.04], [3.1, 7.31, 43.42], [1.0, 3.11, 43.42], [1.0, 8.36, 41.79], [-0.05, 1.0, 41.79], [-1.1, 4.16, 41.79], [-4.25, 3.11, 41.79], [-2.15, 2.06, 40.16], [-6.35, 4.16, 40.16], [-4.25, 3.11, 38.54], [-1.1, 4.16, 38.54], [-0.05, 1.0, 38.54], [-5.31, 6.26, 38.54], [3.1, 7.31, 36.91], [1.0, 3.11, 36.91], [0.98, 8.34, 35.3], [-0.05, 1.0, 35.32], [-3.21, 10.43, 35.3], [-4.25, 3.11, 35.32], [-2.15, 2.06, 33.73], [-6.36, 4.16, 33.76], [-4.19, 3.2, 32.11], [-1.04, 4.1, 32.06], [-0.1, 0.91, 32.11], [0.95, 8.42, 32.07], [1.06, 3.0, 30.7]], "largest_force_eV_per_A": 0.026}, "notes_on_the_results": {"warnings": ["Spin–orbit coupling may close or invert PbS's gap, so its edges may be out by a few tenths of an eV.", "YPtSb's bare levels, and so the dipole, are those of its partly filled plane, and may be far from a real surface's. So may the line-up, where the crystals hardly bond.", "The comparison with measurements had no search of the whole zone, and took every spin–orbit shift from r²SCAN, so it doesn't test how the edges of PbS are found here."], "why_null": "Values of valence_offset_eV, conduction_offset_eV, interface_dipole_eV and alignment that aren't known to be sound are left out."}, "run_times": ["structure search with the learned potential PET-MAD and D3 (164 atoms): 268 s on 16 vCPUs (AMD EPYC).", "r²SCAN+rVV10 potentials and edges of a bulk crystal in our DFT code, 2 runs (2 to 3 atoms): 5 to 6 s each on 16 vCPUs (AMD EPYC).", "HSE06 band edges of a bulk crystal in our DFT code, 2 runs (2 to 3 atoms): 8 to 9 s each on 16 vCPUs (AMD EPYC).", "r²SCAN+rVV10 relaxation of a slab in our DFT code, 3 runs (80 to 164 atoms): 26 to 1,026 s each on 16 vCPUs (AMD EPYC, Intel Xeon).", "r²SCAN+rVV10 single point of a slab in our DFT code, 3 runs (80 to 164 atoms): 14 to 199 s each on 16 vCPUs (AMD EPYC).", "HSE06 band edges of PbS, at listed points and over the zone, in our DFT code (2 atoms): 9 s on 16 vCPUs (AMD EPYC).", "HSE06 band edges of PbS over the zone, without and with spin–orbit coupling, each started from r²SCAN, in our DFT code (2 atoms): 54 s on 16 vCPUs (Intel Xeon).", "HSE06 band edges of YPtSb, at listed points and over the zone, in our DFT code (3 atoms): 12 s on 16 vCPUs (Intel Xeon)."]}